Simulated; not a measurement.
{"material": "I4/mmm MoSi₂(110) on P-6m2 InSe(0001)", "family": "metals on semiconductors and insulators", "design": {"substrate": "InSe P-6m2", "film": "MoSi2", "fit": 1}, "method": "One abrupt interface between two stoichiometric slabs in vacuum, at 0 K, with the film strained to the substrate. Indices are on the axes of each space group's standard setting. Each crystal was relaxed beforehand in r²SCAN+rVV10 in VASP. The learned potential PET-MAD ranked its faces and endings, and with D3 chose the arrangement, and but for magnetic metals and some other magnets set the film's thinning and inner displacements and each slab's far face, which DFT holds as they are. r²SCAN+rVV10 in our DFT code (PAW, 480 eV, dipole correction) relaxed up to 6 Å on each side of the interface, and the same atoms of each slab alone, for up to three pairs of endings. The values are those of the pair with the highest work of separation less the cost of its two cuts, which is the potential's less what the bare slabs gain in DFT. Band edges are those of the unstrained bulk crystals in HSE06, plus any spin–orbit shift from r²SCAN in VASP, lined up by the atoms' potentials in each slab's middle, and followed to the interface along any field there.", "check_against_measurements": {"summary": "The barriers were compared with published measurements on 249 pairs, whatever face was measured and with a pair's two barriers related by its measured gap, and were 0.45 eV off for electrons and 0.53 for holes (root mean square), with the largest misses on wide gaps. Their differences between two substrates under one metal beat predicting none, though for electrons only narrowly without the gaps of over 5 eV, but those between two metals on one substrate didn't: they were 0.44 eV off against 0.38, though 70% of those measured at 0.2 eV or more had the right sign. The works were compared with those of 62 pairs, mostly from liquid drops on ceramics or glass and then raised by 28% (the median by which the solid metals' calculated surface energies exceed their liquids' measured surface tensions), and were 0.76 J/m² too high on average, most of all on nitrides, SiC and diamond, and their differences were worse than predicting none (1.04 against 0.54 J/m²). The dipole is unchecked. Where two metals' barriers were calculated to differ by 0.65 eV or more, the measured difference was typically a third of that, so a ranking of metals is the calculation's, and may not hold in real contacts. The 25 electron barriers that were calculated at 0.6 eV or less, with 1.5 eV or more for holes, were 0.5 eV too low on average. About a fifth of the library was added after this comparison: most of its magnets, ordered alloys and semimetals, every crystal of over 24 atoms, and those with Pr, Nd or a noble gas. Eleven electron barriers with those metals, seven of them Cr's, were then 0.77 eV off, or 0.43 without Cr on BN, which was 2.2 eV too low. Three more were stopped unfinished.", "properties": {"electron barrier": {"bar": "missed, with an error in a change of substrate of 0.63 eV, against a bar of 0.40 and 1.31 for predicting no change", "least_change_taken_as_resolved": "0.65 eV"}, "hole barrier": {"bar": "missed, with an error in a change of substrate of 0.80 eV, against a bar of 0.40 and 1.71 for predicting no change", "least_change_taken_as_resolved": "0.8 eV"}}, "failed": {"a barrier's change between two metals on one substrate": "an error of 0.44 eV, against a bar of 0.40 and 0.38 for predicting no change", "work of separation": "an error in a change of 1.04 J/m², against a bar of 0.45 and 0.54 for predicting no change"}}, "known_limit": "Against measurements of liquid metals on crystals with a gap, this method's works of separation did worse than predicting no change. They are those of ideal, clean faces, and can be many times the measured ones, above all on diamond, SiC and nitrides.", "warnings": ["Nothing tests how far the two crystals would react in time, or whether this interface could be grown. Other faces, endings or oxygen contents can give very different values."], "caution": "Some of these results are doubtful; see the notes after them.", "substrate": {"formula": "InSe", "space_group": "P-6m2", "lattice_lengths_A": [4.026, 4.026, 16.891], "face": "(0001)", "cells_in_the_ending": 1, "outer_planes_before_relaxing": "Se, In at 1.3 Å", "on_the_relaxed_bare_face": "each element's outermost atom lies at a depth of 0.0 Å for Se and 1.3 Å for In", "hse06_gap_eV": 1.1, "r2scan_rvv10_gap_without_spin_orbit_coupling_eV": 0.79, "spin_orbit_coupling_included": true, "bare_ionisation_energy_eV": 5.66, "bare_electron_affinity_eV": 4.56}, "film": {"formula": "MoSi2", "space_group": "I4/mmm", "lattice_lengths_A": [3.198, 3.198, 7.817], "face": "(110)", "cells_in_the_ending": 1, "outer_planes_before_relaxing": "MoSi₂, MoSi₂ at 2.3 Å", "on_the_relaxed_bare_face": "each element's outermost atom lies at a depth of 0.0 Å for Si and 0.1 Å for Mo", "note": "The lattice lengths are the unstrained crystal's, and the bare levels the strained film's.", "bare_work_function_eV": 4.21}, "fit": "3 cells of MoSi₂(110) on 4 of InSe(0001), with [3-3-1] along [11-20], in 56.1 Å² and 118 atoms; the film is strained by +3.0% and +2.8% in the plane and −0.9% along its normal", "values": {"electron_barrier_eV": -0.13, "hole_barrier_eV": 1.23, "work_of_separation_J_per_m2": 0.6, "shortest_distance_across_A": 2.61, "interface_dipole_eV": -0.23}, "standard_errors": {"electron_barrier_eV": 0.2, "hole_barrier_eV": 0.2, "interface_dipole_eV": 0.2}, "definitions": {"electron_barrier_eV": "The substrate's conduction edge less the Fermi level.", "hole_barrier_eV": "The Fermi level less the substrate's valence edge.", "work_of_separation_J_per_m2": "The energy to part the interface into two relaxed slabs, with the film still strained.", "shortest_distance_across_A": "The shortest distance between an atom of the substrate and one of the film.", "interface_dipole_eV": "How far joining raises the film's levels against the substrate's, from where a common vacuum level puts them.", "standard_errors": "Rough allowances for tied endings, a field in a slab, charge in r²SCAN's bands or a semimetal's gap on the k-mesh. They aren't statistical, and leave out the method's own error."}, "search": ["the learned potential PET-MAD, with D3's dispersion, relaxed 32 placings, and has a work of separation of 0.86 J/m² for this one", "InSe ends, before relaxing and in one cell of its face, in Se, In at 1.3 Å", "MoSi₂ ends, before relaxing and in one cell of its face, in MoSi₂, MoSi₂ at 2.3 Å"], "other_endings": [], "bonding": "shortest distance across 2.61 Å (Si–Se, the film's atom first); contacts within 1.17 times their covalent radii and 0.7 Å of both atoms' shortest: Si–Se 1.8 per nm² at 2.61 Å, Mo–Se 5.3 per nm² at 2.76–2.79 Å", "structure": {"cell_A": [[8.052, 0.0, 0.0], [-4.026, 6.973, 0.0], [0.0, 0.0, 57.6]], "symbols": "Se In In Se Se In In Se Se In In Se Se In In Se Se In In Se Se In In Se Se In In Se Se In In Se Se In In Se Se In In Se Se In In Se Se In In Se Se In In Se Se In In Se Se In In Se Se In In Se Mo Si Si Mo Si Si Mo Si Si Mo Si Si Mo Si Si Mo Si Si Mo Si Si Mo Si Si Mo Si Si Mo Si Si Mo Si Si Mo Si Si Mo Si Si Mo Si Si Mo Si Si Mo Si Si Mo Si Si Mo Si Si", "substrate_atoms": 64, "positions_from_the_learned_potential_A": [[0.0, 0.01, 6.61], [0.0, 2.33, 7.88], [0.0, 2.32, 10.67], [0.0, 0.0, 11.93], [2.01, 1.16, 15.06], [0.0, 0.0, 16.32], [0.0, 0.0, 19.11], [2.01, 1.16, 20.38], [0.0, 0.0, 23.5], [0.0, 2.32, 24.77], [0.0, 2.32, 27.56], [0.0, 0.0, 28.82], [2.01, 1.16, 31.95], [0.0, 0.0, 33.22], [-3.98, 6.95, 36.05], [2.23, 0.82, 37.38], [-2.01, 3.49, 6.61], [-2.01, 5.82, 7.88], [-2.01, 5.81, 10.67], [-2.01, 3.49, 11.93], [0.0, 4.65, 15.06], [-2.01, 3.49, 16.32], [-2.01, 3.49, 19.11], [0.0, 4.65, 20.38], [-2.01, 3.49, 23.5], [-2.01, 5.81, 24.77], [-2.01, 5.81, 27.56], [-2.01, 3.49, 28.82], [0.0, 4.65, 31.95], [6.02, 3.49, 33.2], [5.87, 3.67, 36.0], [0.02, 4.6, 37.11], [4.03, 0.01, 6.61], [4.03, 2.33, 7.88], [4.03, 2.32, 10.67], [4.03, -0.0, 11.93], [6.04, 1.16, 15.06], [4.03, -0.0, 16.32], [4.03, -0.0, 19.11], [6.04, 1.16, 20.38], [4.03, -0.0, 23.5], [4.03, 2.32, 24.77], [4.03, 2.32, 27.56], [4.03, -0.0, 28.82], [6.04, 1.16, 31.95], [4.04, 0.02, 33.2], [4.34, 0.01, 35.99], [6.26, 1.43, 37.36], [2.02, 3.49, 6.61], [2.02, 5.82, 7.88], [2.01, 5.81, 10.67], [2.01, 3.49, 11.93], [4.03, 4.65, 15.06], [2.01, 3.49, 16.32], [2.01, 3.49, 19.11], [4.03, 4.65, 20.38], [2.01, 3.49, 23.5], [2.01, 5.81, 24.77], [2.01, 5.81, 27.56], [2.01, 3.49, 28.82], [4.03, 4.65, 31.95], [2.02, 3.47, 33.2], [1.96, 3.19, 35.99], [3.7, 4.64, 37.38], [0.73, 1.17, 50.91], [3.4, 5.79, 50.99], [2.08, 3.51, 50.99], [2.74, 0.0, 48.75], [1.39, 2.31, 48.8], [0.07, 0.03, 48.8], [0.72, 1.16, 46.55], [3.4, 5.79, 46.55], [2.07, 3.52, 46.56], [2.73, 0.0, 44.33], [1.38, 2.31, 44.34], [0.06, 0.03, 44.34], [0.72, 1.18, 42.12], [3.39, 5.79, 42.1], [2.09, 3.53, 42.09], [2.71, 0.05, 39.92], [1.33, 2.38, 39.94], [0.06, 0.01, 39.96], [0.73, 5.82, 50.91], [-0.62, 3.47, 50.99], [6.11, 1.19, 50.99], [2.74, 4.65, 48.75], [1.39, 6.96, 48.8], [0.07, 4.68, 48.8], [0.72, 5.81, 46.55], [-0.63, 3.47, 46.55], [6.1, 1.2, 46.56], [2.74, 4.65, 44.33], [1.38, 6.95, 44.33], [0.07, 4.68, 44.34], [0.72, 5.81, 42.12], [-0.62, 3.48, 42.07], [6.1, 1.18, 42.08], [2.79, 4.66, 39.92], [1.36, 6.91, 39.89], [0.08, 4.7, 39.75], [4.76, 3.49, 50.91], [3.4, 1.15, 50.99], [-1.94, 5.83, 50.99], [-1.29, 2.33, 48.75], [-2.64, 4.63, 48.8], [4.09, 2.35, 48.8], [4.75, 3.49, 46.55], [3.4, 1.14, 46.55], [-1.95, 5.84, 46.56], [-1.29, 2.33, 44.32], [-2.64, 4.63, 44.34], [4.1, 2.35, 44.34], [4.76, 3.49, 42.12], [3.4, 1.14, 42.09], [-1.94, 5.85, 42.09], [6.73, 2.27, 39.91], [-2.54, 4.62, 39.94], [4.09, 2.34, 39.94]], "relaxed_positions_A": [[0.0, 0.01, 6.61], [0.0, 2.33, 7.88], [0.0, 2.32, 10.67], [0.0, 0.0, 11.93], [2.01, 1.16, 15.06], [0.0, 0.0, 16.32], [0.0, 0.0, 19.11], [2.01, 1.16, 20.38], [0.0, 0.0, 23.5], [0.0, 2.32, 24.77], [0.0, 2.32, 27.56], [0.0, 0.0, 28.82], [2.01, 1.16, 31.95], [-0.0, 0.0, 33.21], [-4.0, 6.96, 36.01], [2.24, 0.78, 37.34], [-2.01, 3.49, 6.61], [-2.01, 5.82, 7.88], [-2.01, 5.81, 10.67], [-2.01, 3.49, 11.93], [0.0, 4.65, 15.06], [-2.01, 3.49, 16.32], [-2.01, 3.49, 19.11], [0.0, 4.65, 20.38], [-2.01, 3.49, 23.5], [-2.01, 5.81, 24.77], [-2.01, 5.81, 27.56], [-2.01, 3.49, 28.82], [0.0, 4.65, 31.95], [6.02, 3.49, 33.19], [5.86, 3.66, 35.98], [0.02, 4.54, 37.14], [4.03, 0.01, 6.61], [4.03, 2.33, 7.88], [4.03, 2.32, 10.67], [4.03, 0.0, 11.93], [6.04, 1.16, 15.06], [4.03, 0.0, 16.32], [4.03, 0.0, 19.11], [6.04, 1.16, 20.38], [4.03, 0.0, 23.5], [4.03, 2.32, 24.77], [4.03, 2.32, 27.56], [4.03, 0.0, 28.82], [6.04, 1.16, 31.95], [4.04, 0.01, 33.21], [4.37, -0.04, 36.0], [6.28, 1.44, 37.32], [2.02, 3.49, 6.61], [2.02, 5.82, 7.88], [2.01, 5.81, 10.67], [2.01, 3.49, 11.93], [4.03, 4.65, 15.06], [2.01, 3.49, 16.32], [2.01, 3.49, 19.11], [4.03, 4.65, 20.38], [2.01, 3.49, 23.5], [2.01, 5.81, 24.77], [2.01, 5.81, 27.56], [2.01, 3.49, 28.82], [4.03, 4.65, 31.95], [2.01, 3.47, 33.21], [2.01, 3.16, 36.0], [3.72, 4.68, 37.34], [0.74, 1.17, 50.97], [3.41, 5.8, 51.06], [2.09, 3.51, 51.06], [2.74, 0.01, 48.82], [1.39, 2.31, 48.86], [0.07, 0.03, 48.86], [0.73, 1.17, 46.62], [3.41, 5.79, 46.62], [2.08, 3.52, 46.62], [2.74, 0.01, 44.38], [1.39, 2.32, 44.39], [0.06, 0.03, 44.38], [0.72, 1.19, 42.17], [3.41, 5.79, 42.13], [2.09, 3.52, 42.13], [2.71, 0.06, 39.96], [1.31, 2.34, 39.96], [0.08, 0.04, 40.0], [0.74, 5.82, 50.97], [-0.62, 3.47, 51.06], [6.12, 1.19, 51.06], [2.74, 4.66, 48.82], [1.39, 6.96, 48.86], [0.07, 4.68, 48.86], [0.73, 5.82, 46.62], [-0.62, 3.47, 46.62], [6.11, 1.2, 46.62], [2.74, 4.66, 44.38], [1.39, 6.96, 44.37], [0.06, 4.67, 44.38], [0.73, 5.81, 42.14], [-0.62, 3.48, 42.11], [6.1, 1.18, 42.12], [2.81, 4.66, 39.95], [1.35, 6.9, 39.91], [0.11, 4.75, 39.74], [4.76, 3.49, 50.97], [3.41, 1.15, 51.06], [-1.94, 5.84, 51.06], [-1.28, 2.33, 48.82], [-2.64, 4.64, 48.86], [4.1, 2.35, 48.86], [4.76, 3.49, 46.62], [3.41, 1.14, 46.62], [-1.95, 5.85, 46.62], [-1.28, 2.33, 44.38], [-2.63, 4.64, 44.39], [4.1, 2.35, 44.38], [4.77, 3.49, 42.16], [3.39, 1.15, 42.13], [-1.94, 5.85, 42.13], [6.73, 2.27, 39.95], [-2.57, 4.59, 39.96], [4.11, 2.36, 39.98]], "largest_force_eV_per_A": 0.044}, "notes_on_the_results": {"warnings": ["The Fermi level has reached r²SCAN's own conduction band, whose carriers hold it back, so the barriers are less sure. The edges are read just behind the relaxed atoms.", "A negative barrier's size isn't reliable, since the edges were corrected after the charge had settled, and the k-mesh misses the band's extremum. It means that there is little or no barrier, and that the other is about the gap."]}, "run_times": ["structure search with the learned potential PET-MAD and D3 (118 atoms): 114 s on 16 vCPUs (AMD EPYC).", "r²SCAN+rVV10 potentials and edges of a bulk crystal in our DFT code (8 atoms): 7 s on 16 vCPUs (AMD EPYC).", "HSE06 band edges of a bulk crystal in our DFT code (8 atoms): 10 s on 16 vCPUs (AMD EPYC).", "r²SCAN+rVV10 relaxation of a slab in our DFT code, 3 runs (54 to 118 atoms): 34 to 629 s each on 16 vCPUs (AMD EPYC, Intel Xeon).", "r²SCAN+rVV10 single point of a slab in our DFT code (118 atoms): 309 s on 60 vCPUs (Intel Xeon).", "r²SCAN+rVV10 single point of a slab in our DFT code, 2 runs (54 to 64 atoms): 113 to 182 s each on 16 vCPUs (AMD EPYC, Intel Xeon)."]}